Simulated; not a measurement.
{"formula": "La3YS4", "space_group": "C2/m", "property": "orbital make-up of the electronic states", "method": {"name": "r²SCAN, with Löwdin's projections of the states", "program": "our DFT code", "known_error": "In our tests on 61 crystals, our DFT code and VASP agreed within 0.05 eV on a centre and 1 point on a share nine times in ten, but another choice of orbitals often changes a share by 10 to 60% of itself, and typically moves a centre by 0.1 eV, or by 0.3 for an early metal's d and 0.7 for a metal's p."}, "notes": ["Our DFT code projects the states on free atoms' orbitals, made orthogonal by Löwdin's method, and our own script averages over energy, so counts and shares are approximate.", "A shell's centre is the mean energy of the middle 80% of its filled states, over all its element's atoms, and its marks are the means around their 10% and 90% points. Its count includes its share of the bonds, so a formally empty shell has one too.", "Energies are from the Fermi level, and states are counted down to −12 eV, or −17 for La 5d, Y 4d and S 3p. A shell may have gaps between its marks, so its centre is a mean and needn't be a level. Weight in a distant band can pull a mark far out, and the centre too.", "Densities of states are of both spins, and are converged to about 5%, except beside narrow peaks and in dips. Those at the Fermi level are averaged over about 0.1 eV, so beside a steep edge they take in its tail.", "The rest of the states lies in shells that aren't named, such as most elements' outer s, or in no orbital, as between the atoms. Most metals' empty p shells aren't projected on, so their neighbours' counts and shares take in part of that weight.", "The d shells of La and Y are wide enough to take in part of the neighbours' states, so their weight in the filled states and at the Fermi level can be too high.", "The f shell of La is empty in the free atom, so its count is mixed in from other states, and its weight in the filled states and at the Fermi level depends much on the projection."], "values": {"filled_shells": {"La 5d": {"electrons_per_atom": 2.1, "centre_eV": null, "lower_mark_eV": null, "upper_mark_eV": -0.3}, "La 4f": {"electrons_per_atom": 0.2, "centre_eV": -2.43, "lower_mark_eV": -5.1, "upper_mark_eV": -0.1}, "Y 4d": {"electrons_per_atom": 2.0, "centre_eV": null, "lower_mark_eV": null, "upper_mark_eV": -0.3}, "S 3p": {"electrons_per_atom": 4.5, "centre_eV": -4.84, "lower_mark_eV": -5.8, "upper_mark_eV": -4.1}}, "states_at_the_fermi_level_per_eV_per_atom": 0.53, "mean_states_per_eV_per_atom_in_ranges_from_the_fermi_level": {"−1.5 to 0 eV": 0.31, "−0.3 to 0 eV": 0.48, "0 to 0.3 eV": 0.55, "0 to 1.5 eV": 0.83}, "shares_at_the_fermi_level_percent": {"La 5d": 57, "Y 4d": 16, "La 4f": 14, "S 3p": 6, "the rest": 7}, "states_at_the_fermi_level_per_eV_per_atom_of_its_element": {"La 5d": 0.81, "La 4f": 0.2, "Y 4d": 0.67, "S 3p": 0.064}}, "structure": {"cell": {"a": 13.63, "b": 4.092, "c": 7.101, "beta": 100.11}, "sites": [["La", "2a", 0, 0, 0], ["La", "4i", 0.2541, 0, 0.7531], ["Y", "2d", 0, 0.5, 0.5], ["S", "4i", 0.1173, 0, 0.3861], ["S", "4i", 0.3783, 0, 0.1398]], "relaxed_in": "r²SCAN", "starting_structure": "a guess, made by putting other elements into another crystal's structure, and relaxing or resizing it with learned potentials"}, "ground_state": {"method": "r²SCAN", "program": "our DFT code", "energy_above_hull_meV_per_atom": 7, "magnetic_order": "none"}, "notes_on_the_results": {"notes": ["Part of La 5d lies far down, among the s bands, which pull its lower mark down to −9.9 eV, and can pull its centre too, which comes out at −3.44 eV, so neither is given as a value.", "Part of Y 4d lies far down, among the s bands, which pull its lower mark down to −10.4 eV, and can pull its centre too, which comes out at −3.90 eV, so neither is given as a value.", "Within 1.5 eV of the Fermi level the density of states, per eV and atom and averaged over about 0.1 eV, is highest (2.39) at the upper end of that range. Within 1.5 eV of the Fermi level it is lowest (0.14) at the lower end of that range."]}, "run_times": {"this_property": ["Our DFT code, r²SCAN single point with density of states (8 atoms, 405 k-points, 2,890-point k-mesh for the density of states): 65 s on 16 vCPUs (AMD EPYC)."]}}